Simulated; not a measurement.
{"formula": "Ra3ZnNb2O9", "space_group": "P-3m1", "property": "band gap", "method": {"name": "HSE06, without phonons or spin–orbit coupling, but for the values that name the coupling", "program": "dft"}, "notes": ["The change that spin–orbit coupling makes to the gap is from HSE06 made self-consistent with it.", "The remaining notes are on the crystal's structure and ground state.", "Nearly all the compounds of Ra from which the hull is built are copies of like elements' compounds, so a missing competing phase is likelier than usual."], "values": {"band_gap_eV": 4.35, "gap_type": "indirect", "valence_top_at": "A", "conduction_bottom_at": "Γ", "least_direct_gap_eV": 4.51, "least_direct_gap_at": "Γ", "band_gap_with_spin_orbit_eV": 4.27, "least_direct_gap_with_spin_orbit_eV": 4.32}, "structure": {"cell": {"a": 5.867, "c": 7.205}, "sites": [["Ra", "1a", 0, 0, 0], ["Ra", "2d", "1/3", "2/3", 0.3351], ["Zn", "1b", 0, 0, 0.5], ["Nb", "2d", "1/3", "2/3", 0.8238], ["O", "3e", 0.5, 0, 0], ["O", "6i", 0.1739, 0.8261, 0.6776]], "relaxed_in": "r²SCAN", "starting_structure": "a guess, made by putting other elements into another crystal's structure, with its cell estimated from like compounds, by learned potentials and a fit to DFT's volumes"}, "ground_state": {"method": "r²SCAN", "program": "dft", "energy_above_hull_meV_per_atom": 0, "band_gap_eV": 3.36, "band_gap_with_spin_orbit_eV": 3.3, "magnetic_order": "none"}, "notes_on_the_results": {"on_the_method": {"known_error": "In our tests on 35 oxides of early transition metals to which it gave over 4 eV, HSE06's gap was always wider than the measured one, mostly an edge of absorption, by 1.0 eV on average."}}, "run_times": {"this_property": ["HSE06 single point with band energies (15 atoms, 36 k-points, bands at 3 k-points): 25 s on 16 vCPUs (Intel Xeon).", "HSE06 single point (15 atoms, 18 k-points): 8 s on 16 vCPUs (AMD EPYC).", "HSE06+SOC single point (15 atoms, 18 k-points): 3.1 min on 32 vCPUs (Intel Xeon).", "Together these used 1.8 vCPU-hours."]}}